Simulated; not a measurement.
{"series": "The cleavage of fcc Cu, with As on Cu sites, 1 in 4 cells", "what_changes": "the plane", "about": "These values are gathered from the members' own records, and the series may have further members that aren't given here. A pair of members is compared in the methods that have both. The methods disagree on it if two put it in opposite orders, each by more than any stated margin, and it's otherwise too close to tell if one is within that margin. Signs are counted likewise. A percentage is null where the mean size is within the margin. Agreement between methods doesn't show that they're right.", "quantities": [{"quantity": "the change in the relaxed work of separation, in eV for each guest", "methods_and_checks": ["The work of separation is the energy to part the crystal at a cut, per unit area, and so is the sum of the two new faces' energies. The rigid one moves the two sides apart with no atom relaxed, and the traction is its slope with the opening. The relaxed work's change for each guest is the guest's energy on the new face less that in the crystal, which is the segregation energy in Rice and Wang's theory of embrittlement. A negative one weakens the crystal. The number of guests is fixed, as in a fast fracture, and every cell is neutral. r²SCAN relaxed a member in VASP 6.6.1 (a patched build), and any other functional is a single point on its structures, strained to its own lattice but for HSE06 and r²SCAN+rVV10. On the cases calculated so far, the main method missed its check against published measurements, most of them taken from abstracts or at second hand: against solutes' measured enthalpies of segregation to elements' surfaces, the sign was right in 63 of 69. The size was off by 85% (0.33 eV) at the median of 30, and typically 1.7 times the measured one, and the order was right in 87% of the pairs whose measurements differ by over 30%."], "members": [{"member": "(1 1 1)", "r2SCAN": -1.27, "PBEsol": -1.15, "RPBE": -0.97, "r2SCAN+rVV10": -1.27}, {"member": "(1 0 0)", "r2SCAN": -1.22, "PBEsol": -1.11, "RPBE": -0.94, "r2SCAN+rVV10": -1.24}], "agreement": {"margin": 0.03, "all methods": {"on_each_member's_sign": {"agree": 2, "disagree": 0}, "on_each_pair's_order": {"agree": 0, "disagree": 0, "too_close_to_tell": 1}}, "PBEsol against r2SCAN": {"on_each_member's_sign": {"agree": 2, "disagree": 0}, "on_each_pair's_order": {"agree": 1, "disagree": 0}, "mean_difference": 0.115, "mean_absolute_difference_as_percent_of_the_mean_size": 9.2, "mean_absolute_difference_in_changes_between_members_as_percent_of_their_mean_size": 20.0}, "RPBE against r2SCAN": {"on_each_member's_sign": {"agree": 2, "disagree": 0}, "on_each_pair's_order": {"agree": 0, "disagree": 0, "too_close_to_tell": 1}, "mean_difference": 0.29, "mean_absolute_difference_as_percent_of_the_mean_size": 23.3, "mean_absolute_difference_in_changes_between_members_as_percent_of_their_mean_size": 40.0}, "r2SCAN+rVV10 against r2SCAN": {"on_each_member's_sign": {"agree": 2, "disagree": 0}, "on_each_pair's_order": {"agree": 0, "disagree": 0, "too_close_to_tell": 1}, "mean_difference": -0.01, "mean_absolute_difference_as_percent_of_the_mean_size": 0.8, "mean_absolute_difference_in_changes_between_members_as_percent_of_their_mean_size": 40.0}}}, {"quantity": "the change in the peak of the rigid traction, in per cent", "methods_and_checks": ["The work of separation is the energy to part the crystal at a cut, per unit area, and so is the sum of the two new faces' energies. The rigid one moves the two sides apart with no atom relaxed, and the traction is its slope with the opening. The relaxed work's change for each guest is the guest's energy on the new face less that in the crystal, which is the segregation energy in Rice and Wang's theory of embrittlement. A negative one weakens the crystal. The number of guests is fixed, as in a fast fracture, and every cell is neutral. r²SCAN relaxed a member in VASP 6.6.1 (a patched build), and any other functional is a single point on its structures, strained to its own lattice but for HSE06 and r²SCAN+rVV10. On the cases calculated so far, the main method missed its check against published measurements, most of them taken from abstracts or at second hand: against solutes' measured enthalpies of segregation to elements' surfaces, the sign was right in 63 of 69. The size was off by 85% (0.33 eV) at the median of 30, and typically 1.7 times the measured one, and the order was right in 87% of the pairs whose measurements differ by over 30%."], "members": [{"member": "(1 1 1)", "r2SCAN": -26.0, "PBEsol": -21.8, "RPBE": -23.4, "r2SCAN+rVV10": -24.0}, {"member": "(1 0 0)", "r2SCAN": -20.3, "PBEsol": -17.4, "RPBE": -18.7, "r2SCAN+rVV10": -19.1}], "agreement": {"margin": 1.0, "all methods": {"on_each_member's_sign": {"agree": 2, "disagree": 0}, "on_each_pair's_order": {"agree": 1, "disagree": 0}}, "PBEsol against r2SCAN": {"on_each_member's_sign": {"agree": 2, "disagree": 0}, "on_each_pair's_order": {"agree": 1, "disagree": 0}, "mean_difference": 3.55, "mean_absolute_difference_as_percent_of_the_mean_size": 15.3, "mean_absolute_difference_in_changes_between_members_as_percent_of_their_mean_size": 22.8}, "RPBE against r2SCAN": {"on_each_member's_sign": {"agree": 2, "disagree": 0}, "on_each_pair's_order": {"agree": 1, "disagree": 0}, "mean_difference": 2.1, "mean_absolute_difference_as_percent_of_the_mean_size": 9.1, "mean_absolute_difference_in_changes_between_members_as_percent_of_their_mean_size": 17.5}, "r2SCAN+rVV10 against r2SCAN": {"on_each_member's_sign": {"agree": 2, "disagree": 0}, "on_each_pair's_order": {"agree": 1, "disagree": 0}, "mean_difference": 1.6, "mean_absolute_difference_as_percent_of_the_mean_size": 6.9, "mean_absolute_difference_in_changes_between_members_as_percent_of_their_mean_size": 14.0}}}]}